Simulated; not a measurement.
{"material": "Pnma GdGaO₃(001) on P-3m1 CaMg₂Bi₂(10-11)", "family": "junctions of semiconductors and insulators", "design": {"substrate": "CaMg2Bi2", "film": "GdGaO3", "fit": 1}, "method": "One abrupt interface between two stoichiometric slabs in vacuum, at 0 K, with the film strained to the substrate. Indices are on the axes of each space group's standard setting. Each crystal was relaxed beforehand in r²SCAN+rVV10 in VASP. The learned potential PET-MAD ranked its faces and endings, and with D3 chose the arrangement, and but for magnetic metals and some other magnets set the film's thinning and inner displacements and each slab's far face, which DFT holds as they are. r²SCAN+rVV10 in our DFT code (PAW, 480 eV, dipole correction) relaxed up to 6 Å on each side of the interface, and the same atoms of each slab alone, for up to three pairs of endings. The values are those of the pair with the highest work of separation less the cost of its two cuts, which is the potential's less what the bare slabs gain in DFT. Band edges are those of the unstrained bulk crystals in HSE06, plus any spin–orbit shift, lined up by the atoms' potentials in each slab's middle, and followed to the interface along any field there. The spin–orbit shifts of CaMg₂Bi₂ are HSE06's own, on that build. They're how far the whole zone's edges move, against the mean potential, when the coupling is turned on. The spin–orbit shifts of GdGaO₃ are from r²SCAN in VASP.", "check_against_measurements": {"summary": "The valence offsets were compared with published measurements on 103 pairs, whatever face was measured, and the conduction offsets on 40, many of them derived from measured gaps. They were 0.91 and 0.93 eV off (root mean square). Half of the valence offsets were within 0.38 eV, but 19 missed by over 1 eV, and the worst by 3.9 eV. Sorted afterwards, those with a face that is said to be made neutral by a partly filled plane, or with a warning of a field, did no better than predicting no change, and those with a gap of over 6 eV were about 1.2 eV off. The work and the dipole are unchecked. About a fifth of the library was added after this comparison: most of its magnets, ordered alloys and semimetals, every crystal of over 24 atoms, and those with Pr, Nd or a noble gas.", "properties": {"valence offset": {"bar": "missed, with a mean error in a change of 0.92 eV, against a bar of 0.35 and 1.76 for predicting no change", "least_change_taken_as_resolved": "0.95 eV"}, "conduction offset": {"bar": "missed, with a mean error in a change of 0.70 eV, against a bar of 0.35 and 1.42 for predicting no change", "least_change_taken_as_resolved": "0.95 eV"}}}, "known_limit": "Where our DFT code holds a lanthanide's 4f shell in the core, it uses pslibrary's PAW files with an added f projector. That projector was set by agreement with VASP, so a repeat in VASP isn't wholly independent.", "warnings": ["The 4f electrons of Gd are held in the core, as for a trivalent atom, by pslibrary's PAW files with an added f projector that was set by agreement with VASP.", "Nothing tests how far the two crystals would react in time, or whether this interface could be grown. Other faces, endings or oxygen contents can give very different values."], "caution": "Some of these results are doubtful; see the notes after them.", "substrate": {"formula": "CaMg2Bi2", "space_group": "P-3m1", "lattice_lengths_A": [4.734, 4.734, 7.651], "face": "(10-11)", "cells_in_the_ending": 1, "outer_planes_before_relaxing": "Mg, Bi at 0.7 Å, Ca at 1.1 Å, Bi at 1.4 Å", "on_the_relaxed_bare_face": "each element's outermost atom lies at a depth of 0.0 Å for Mg, 0.3 Å for Bi and 0.9 Å for Ca", "hse06_gap_eV": 0.5, "r2scan_rvv10_gap_without_spin_orbit_coupling_eV": 1.05, "spin_orbit_coupling_included": true, "bare_ionisation_energy_eV": 3.24, "bare_electron_affinity_eV": 2.74}, "film": {"formula": "GdGaO3", "space_group": "Pnma", "lattice_lengths_A": [5.528, 7.578, 5.285], "face": "(001)", "cells_in_the_ending": 1, "outer_planes_before_relaxing": "O₂, O at 0.5 Å, Gd₂Ga₂ at 1.0 Å, O at 1.6 Å", "on_the_relaxed_bare_face": "each element's outermost atom lies at a depth of 0.0 Å for O, 0.5 Å for Gd and 0.9 Å for Ga", "note": "The lattice lengths are the unstrained crystal's, and the bare levels the strained film's.", "hse06_gap_eV": 5.82, "r2scan_rvv10_gap_without_spin_orbit_coupling_eV": 4.77, "spin_orbit_coupling_included": true, "bare_ionisation_energy_eV": 6.94, "bare_electron_affinity_eV": 1.12}, "fit": "2 cells of GdGaO₃(001) on 2 of CaMg₂Bi₂(10-11), with [1-10] along [2-1-1-3], in 82.2 Å² and 210 atoms; the film is strained by +2.6% and −4.4% in the plane and +1.0% along its normal", "values": {"valence_offset_eV": -4.6, "conduction_offset_eV": 0.72, "work_of_separation_J_per_m2": 1.03, "shortest_distance_across_A": 1.95, "interface_dipole_eV": -0.9, "alignment": "straddling (type I), with the lower conduction edge in CaMg₂Bi₂ and the higher valence edge in CaMg₂Bi₂"}, "standard_errors": {}, "definitions": {"valence_offset_eV": "The film's valence edge less the substrate's.", "conduction_offset_eV": "The film's conduction edge less the substrate's.", "work_of_separation_J_per_m2": "The energy to part the interface into two relaxed slabs, with the film still strained.", "shortest_distance_across_A": "The shortest distance between an atom of the substrate and one of the film.", "interface_dipole_eV": "How far joining raises the film's levels against the substrate's, from where a common vacuum level puts them."}, "search": ["the learned potential PET-MAD, with D3's dispersion, relaxed 32 placings, and has a work of separation of 1.16 J/m² for this one", "CaMg₂Bi₂ ends, before relaxing and in one cell of its face, in Mg, Bi at 0.7 Å, Ca at 1.1 Å, Bi at 1.4 Å", "GdGaO₃ ends, before relaxing and in one cell of its face, in O₂, O at 0.5 Å, Gd₂Ga₂ at 1.0 Å, O at 1.6 Å", "the potential has no spin, and was given Y in place of Gd"], "other_endings": [], "bonding": "shortest distance across 1.95 Å (O–Mg, the film's atom first); contacts within 1.17 times their covalent radii and 0.7 Å of both atoms' shortest: O–Mg 3.7 per nm² at 1.95–2.31 Å, O–Ca 3.7 per nm² at 2.39–2.41 Å, Ga–Mg 1.2 per nm² at 2.71 Å, Gd–Bi 4.9 per nm² at 3.25–3.54 Å", "structure": {"cell_A": [[2.367, 8.68, 0.0], [-9.468, 0.0, 0.0], [0.0, 0.0, 56.0]], "symbols": "Mg Bi Ca Bi Mg Mg Bi Ca Bi Mg Mg Bi Ca Bi Mg Mg Bi Ca Bi Mg Mg Bi Ca Bi Mg Mg Bi Ca Bi Mg Mg Bi Ca Bi Mg Mg Bi Ca Bi Mg Mg Bi Ca Bi Mg Mg Bi Ca Bi Mg Mg Bi Ca Bi Mg Mg Bi Ca Bi Mg Mg Bi Ca Bi Mg Mg Bi Ca Bi Mg O O O Gd Ga Ga Gd O O O O O O Gd Ga Ga Gd O O O O O O Gd Ga Ga Gd O O O O O O Gd Ga Ga Gd O O O O O O Gd Ga Ga Gd O O O O O O Gd Ga Ga Gd O O O O O O Gd Ga Ga Gd O O O O O O Gd Ga Ga Gd O O O O O O Gd Ga Ga Gd O O O O O O Gd Ga Ga Gd O O O O O O Gd Ga Ga Gd O O O O O O Gd Ga Ga Gd O O O O O O Gd Ga Ga Gd O O O O O O Gd Ga Ga Gd O O O", "substrate_atoms": 70, "positions_from_the_learned_potential_A": [[-4.74, 2.02, 6.7], [-2.37, 3.54, 7.0], [-4.74, 5.81, 7.56], [-2.37, 8.03, 7.63], [-2.37, 0.82, 8.51], [-2.37, 3.85, 9.92], [-4.74, 5.39, 10.74], [-2.37, 7.7, 10.98], [-2.37, 1.27, 11.39], [-4.73, 2.79, 12.13], [-4.73, 5.82, 13.61], [-2.37, 7.34, 14.34], [-2.37, 0.93, 14.67], [-4.73, 3.21, 15.0], [-2.37, 4.73, 15.74], [-2.37, 7.76, 17.22], [-2.37, 0.6, 17.95], [-4.73, 2.87, 18.29], [-2.37, 5.14, 18.62], [-4.73, 6.67, 19.35], [-2.37, 1.01, 20.83], [-4.73, 2.53, 21.57], [-2.37, 4.81, 21.9], [-4.73, 7.08, 22.23], [-2.37, 8.6, 22.97], [-4.73, 2.95, 24.45], [-2.37, 4.47, 25.18], [-4.75, 6.76, 25.48], [-4.71, 0.29, 25.81], [-2.4, 1.86, 26.47], [-2.4, 5.12, 28.05], [-4.87, 6.7, 28.67], [-2.02, 8.34, 29.7], [-2.53, 2.49, 29.2], [-4.81, 4.29, 30.13], [-0.01, 2.02, 6.7], [-7.11, 3.54, 7.0], [-0.0, 5.81, 7.56], [-7.11, 8.03, 7.63], [-7.11, 0.82, 8.51], [-7.1, 3.85, 9.92], [-0.0, 5.39, 10.74], [-7.1, 7.7, 10.98], [-7.1, 1.27, 11.39], [0.0, 2.79, 12.13], [-0.0, 5.82, 13.61], [-7.1, 7.34, 14.34], [-7.1, 0.93, 14.67], [-0.0, 3.21, 15.0], [-7.1, 4.73, 15.74], [-7.1, 7.76, 17.22], [-7.1, 0.6, 17.95], [0.0, 2.87, 18.29], [-7.1, 5.14, 18.62], [0.0, 6.67, 19.35], [-7.1, 1.01, 20.83], [0.0, 2.53, 21.57], [-7.1, 4.81, 21.9], [-0.0, 7.08, 22.23], [-7.1, 8.6, 22.97], [-0.0, 2.95, 24.45], [-7.1, 4.47, 25.18], [0.03, 6.74, 25.62], [-0.0, 0.35, 25.86], [-7.04, 1.75, 26.64], [-6.96, 4.84, 28.04], [0.18, 6.21, 29.11], [-0.25, 0.13, 29.34], [-6.77, 1.99, 29.52], [0.12, 3.4, 29.71], [-1.38, 4.19, 49.25], [-4.04, 2.19, 49.3], [-0.83, 6.81, 48.94], [-2.04, 2.29, 48.47], [-5.21, 3.41, 48.43], [-2.24, 5.65, 48.39], [0.63, 4.89, 48.44], [-0.53, 0.59, 48.28], [0.42, 2.88, 47.38], [-6.74, 4.7, 47.36], [-1.39, 5.16, 46.72], [0.98, 6.95, 46.71], [-2.25, 2.73, 46.34], [-7.07, 2.87, 45.89], [-3.6, 1.45, 45.78], [-0.62, 3.61, 45.77], [-3.66, 4.44, 45.68], [0.98, 4.54, 45.2], [0.09, 2.1, 44.7], [-2.18, 0.4, 44.72], [-1.67, 4.29, 44.19], [-3.98, 2.53, 44.16], [-0.81, 6.75, 43.67], [-1.88, 2.26, 43.2], [-5.36, 3.64, 43.12], [-2.4, 5.81, 43.12], [0.63, 5.02, 43.04], [-0.44, 0.54, 42.57], [0.42, 3.0, 42.05], [-6.74, 4.76, 42.08], [-1.36, 5.17, 41.52], [0.95, 6.93, 41.49], [-2.22, 2.71, 41.0], [-7.07, 2.85, 40.53], [-3.59, 1.47, 40.45], [-0.63, 3.64, 40.45], [-3.66, 4.43, 40.37], [0.96, 4.58, 39.9], [0.1, 2.12, 39.38], [-2.21, 0.36, 39.41], [-1.67, 4.29, 38.85], [-3.98, 2.53, 38.82], [-0.81, 6.75, 38.33], [-1.88, 2.26, 37.86], [-5.36, 3.64, 37.78], [-2.4, 5.81, 37.78], [0.63, 5.02, 37.7], [-0.44, 0.54, 37.23], [0.39, 3.02, 36.69], [-6.78, 4.76, 36.78], [-1.39, 5.18, 36.14], [0.94, 6.91, 36.12], [-2.23, 2.72, 35.68], [-7.1, 2.89, 35.3], [-3.57, 1.49, 35.14], [-0.64, 3.65, 35.05], [-3.6, 4.44, 35.1], [0.99, 4.58, 34.53], [0.09, 2.07, 34.07], [-2.19, 0.39, 34.13], [-1.75, 4.3, 33.47], [-4.04, 2.59, 33.46], [-0.69, 6.63, 32.92], [-1.97, 2.34, 32.36], [-5.45, 3.84, 32.74], [-2.47, 5.94, 32.55], [0.88, 5.06, 32.4], [-0.44, 0.43, 31.69], [0.13, 3.14, 31.65], [-6.51, 4.92, 31.59], [-4.93, 8.53, 49.25], [-7.6, 6.53, 49.3], [-6.75, 2.47, 48.94], [-5.59, 6.63, 48.47], [0.7, 7.75, 48.43], [-8.16, 1.31, 48.39], [-5.29, 0.55, 48.44], [-4.08, 4.93, 48.28], [-3.13, 7.22, 47.38], [-3.19, 0.36, 47.36], [-7.31, 0.82, 46.72], [-4.94, 2.61, 46.71], [-5.8, 7.07, 46.34], [-1.15, 7.21, 45.89], [-7.15, 5.79, 45.78], [-4.17, 7.95, 45.77], [-0.11, 0.1, 45.68], [-4.94, 0.2, 45.2], [-3.46, 6.44, 44.7], [-5.73, 4.74, 44.72], [-5.22, 8.63, 44.19], [-7.53, 6.87, 44.16], [-6.73, 2.41, 43.67], [-5.43, 6.6, 43.2], [0.55, 7.98, 43.12], [-8.32, 1.47, 43.12], [-5.29, 0.68, 43.04], [-4.0, 4.88, 42.57], [-3.14, 7.34, 42.05], [-3.19, 0.42, 42.08], [-7.28, 0.83, 41.52], [-4.97, 2.59, 41.49], [-5.77, 7.05, 41.0], [-1.15, 7.19, 40.53], [-7.14, 5.81, 40.45], [-4.18, 7.98, 40.45], [-0.11, 0.09, 40.37], [-4.95, 0.24, 39.9], [-3.45, 6.46, 39.38], [-5.76, 4.7, 39.41], [-5.22, 8.63, 38.85], [-7.53, 6.87, 38.82], [-6.73, 2.41, 38.33], [-5.43, 6.6, 37.86], [0.55, 7.98, 37.78], [-8.32, 1.47, 37.78], [-5.29, 0.68, 37.7], [-4.0, 4.88, 37.23], [-3.17, 7.36, 36.74], [-3.2, 0.38, 36.74], [-7.32, 0.84, 36.12], [-4.97, 2.54, 36.17], [-5.8, 7.1, 35.69], [-1.15, 7.19, 35.22], [-7.11, 5.85, 35.11], [-4.19, 7.96, 35.12], [-0.1, 0.1, 35.05], [-4.92, 0.23, 34.61], [-3.36, 6.46, 34.17], [-5.73, 4.7, 34.35], [-5.15, 8.68, 33.34], [-7.47, 6.94, 33.39], [-6.76, 2.48, 33.04], [-5.38, 6.83, 32.08], [0.43, 8.12, 32.48], [-8.43, 1.62, 32.44], [-5.32, 0.75, 32.56], [-3.99, 4.88, 31.91], [-3.17, 7.44, 31.58], [-3.28, 0.5, 31.63]], "relaxed_positions_A": [[-4.74, 2.02, 6.7], [-2.37, 3.54, 7.0], [-4.74, 5.81, 7.56], [-2.37, 8.03, 7.63], [-2.37, 0.82, 8.51], [-2.37, 3.85, 9.92], [-4.74, 5.39, 10.74], [-2.37, 7.7, 10.98], [-2.37, 1.27, 11.39], [-4.73, 2.79, 12.13], [-4.73, 5.82, 13.61], [-2.37, 7.34, 14.34], [-2.37, 0.93, 14.67], [-4.73, 3.21, 15.0], [-2.37, 4.73, 15.74], [-2.37, 7.76, 17.22], [-2.37, 0.6, 17.95], [-4.73, 2.87, 18.29], [-2.37, 5.14, 18.62], [-4.73, 6.67, 19.35], [-2.37, 1.01, 20.83], [-4.73, 2.53, 21.57], [-2.37, 4.81, 21.9], [-4.73, 7.08, 22.23], [-2.37, 8.6, 22.97], [-4.73, 2.95, 24.45], [-2.37, 4.47, 25.18], [-4.73, 6.77, 25.44], [-4.71, 0.28, 25.85], [-2.4, 1.86, 26.47], [-2.42, 5.09, 28.02], [-4.86, 6.73, 28.66], [-2.03, 8.33, 29.69], [-2.58, 2.48, 29.22], [-4.82, 4.32, 30.15], [-0.01, 2.02, 6.7], [-7.11, 3.54, 7.0], [-0.0, 5.81, 7.56], [-7.11, 8.03, 7.63], [-7.11, 0.82, 8.51], [-7.1, 3.85, 9.92], [-0.0, 5.39, 10.74], [-7.1, 7.7, 10.98], [-7.1, 1.27, 11.39], [0.0, 2.79, 12.13], [0.0, 5.82, 13.61], [-7.1, 7.34, 14.34], [-7.1, 0.93, 14.67], [0.0, 3.21, 15.0], [-7.1, 4.73, 15.74], [-7.1, 7.76, 17.22], [-7.1, 0.6, 17.95], [0.0, 2.87, 18.29], [-7.1, 5.14, 18.62], [0.0, 6.67, 19.35], [-7.1, 1.01, 20.83], [0.0, 2.53, 21.57], [-7.1, 4.81, 21.9], [0.0, 7.08, 22.23], [-7.1, 8.6, 22.97], [0.0, 2.95, 24.45], [-7.1, 4.47, 25.18], [0.01, 6.74, 25.53], [-0.01, 0.34, 25.88], [-7.05, 1.74, 26.61], [-6.98, 4.91, 28.01], [0.16, 6.2, 29.17], [-0.27, 0.1, 29.29], [-6.76, 1.96, 29.56], [0.1, 3.37, 29.65], [-1.36, 4.19, 49.3], [-4.03, 2.18, 49.35], [-0.81, 6.81, 48.98], [-2.02, 2.29, 48.51], [-5.19, 3.4, 48.47], [-2.22, 5.65, 48.43], [0.65, 4.89, 48.49], [-0.51, 0.58, 48.32], [0.44, 2.88, 47.42], [-6.72, 4.7, 47.4], [-1.37, 5.16, 46.77], [1.0, 6.95, 46.75], [-2.23, 2.73, 46.38], [-7.05, 2.87, 45.93], [-3.58, 1.45, 45.82], [-0.6, 3.61, 45.81], [-3.64, 4.43, 45.72], [1.0, 4.54, 45.24], [0.11, 2.1, 44.75], [-2.16, 0.4, 44.76], [-1.65, 4.29, 44.23], [-3.96, 2.52, 44.2], [-0.79, 6.74, 43.71], [-1.86, 2.26, 43.24], [-5.34, 3.64, 43.16], [-2.38, 5.81, 43.16], [0.65, 5.02, 43.08], [-0.43, 0.53, 42.61], [0.43, 3.0, 42.09], [-6.72, 4.76, 42.12], [-1.34, 5.17, 41.56], [0.97, 6.93, 41.53], [-2.2, 2.7, 41.04], [-7.05, 2.85, 40.57], [-3.57, 1.47, 40.49], [-0.61, 3.64, 40.49], [-3.64, 4.43, 40.41], [0.98, 4.58, 39.94], [0.12, 2.12, 39.42], [-2.19, 0.35, 39.45], [-1.65, 4.29, 38.89], [-3.96, 2.52, 38.86], [-0.79, 6.74, 38.37], [-1.86, 2.26, 37.9], [-5.34, 3.64, 37.82], [-2.38, 5.81, 37.82], [0.65, 5.02, 37.74], [-0.43, 0.53, 37.27], [0.41, 2.98, 36.72], [-6.73, 4.75, 36.83], [-1.37, 5.15, 36.21], [0.98, 6.9, 36.19], [-2.2, 2.7, 35.68], [-7.07, 2.87, 35.31], [-3.54, 1.48, 35.17], [-0.62, 3.65, 35.08], [-3.59, 4.46, 35.11], [0.98, 4.61, 34.62], [0.1, 2.11, 34.03], [-2.19, 0.4, 34.12], [-1.71, 4.33, 33.5], [-4.04, 2.62, 33.5], [-0.69, 6.64, 32.91], [-1.94, 2.33, 32.4], [-5.45, 3.89, 32.75], [-2.49, 5.97, 32.56], [0.87, 5.01, 32.43], [-0.37, 0.33, 31.69], [0.11, 3.11, 31.59], [-6.5, 4.96, 31.59], [-4.91, 8.53, 49.3], [-7.58, 6.52, 49.35], [-6.73, 2.47, 48.98], [-5.57, 6.63, 48.51], [0.72, 7.74, 48.47], [-8.14, 1.31, 48.43], [-5.27, 0.55, 48.49], [-4.06, 4.92, 48.32], [-3.11, 7.22, 47.42], [-3.17, 0.36, 47.4], [-7.29, 0.82, 46.77], [-4.92, 2.61, 46.75], [-5.78, 7.07, 46.38], [-1.13, 7.21, 45.93], [-7.13, 5.79, 45.82], [-4.15, 7.95, 45.81], [-0.09, 0.09, 45.72], [-4.92, 0.2, 45.24], [-3.44, 6.44, 44.75], [-5.71, 4.74, 44.76], [-5.21, 8.63, 44.23], [-7.51, 6.86, 44.2], [-6.71, 2.4, 43.71], [-5.41, 6.6, 43.24], [0.57, 7.98, 43.16], [-8.3, 1.47, 43.16], [-5.27, 0.68, 43.08], [-3.98, 4.87, 42.61], [-3.12, 7.34, 42.09], [-3.17, 0.42, 42.12], [-7.26, 0.83, 41.56], [-4.95, 2.59, 41.53], [-5.75, 7.04, 41.04], [-1.13, 7.19, 40.57], [-7.12, 5.81, 40.49], [-4.16, 7.98, 40.49], [-0.09, 0.09, 40.41], [-4.93, 0.24, 39.94], [-3.43, 6.46, 39.42], [-5.74, 4.69, 39.45], [-5.21, 8.63, 38.89], [-7.51, 6.86, 38.86], [-6.71, 2.4, 38.37], [-5.41, 6.6, 37.9], [0.57, 7.98, 37.82], [-8.3, 1.47, 37.82], [-5.27, 0.68, 37.74], [-3.98, 4.87, 37.27], [-3.14, 7.33, 36.77], [-3.16, 0.38, 36.78], [-7.29, 0.81, 36.2], [-4.93, 2.54, 36.22], [-5.76, 7.09, 35.71], [-1.12, 7.17, 35.23], [-7.09, 5.86, 35.14], [-4.17, 7.96, 35.15], [-0.07, 0.12, 35.04], [-4.92, 0.27, 34.67], [-3.29, 6.5, 34.2], [-5.74, 4.7, 34.38], [-5.14, 8.71, 33.44], [-7.48, 6.94, 33.46], [-6.77, 2.54, 33.03], [-5.46, 6.94, 32.0], [0.44, 8.1, 32.47], [-8.4, 1.63, 32.38], [-5.31, 0.78, 32.57], [-4.0, 4.91, 31.92], [-3.19, 7.45, 31.58], [-3.25, 0.49, 31.62]], "largest_force_eV_per_A": 0.015}, "notes_on_the_results": {"warnings": ["The comparison with measurements had no search of the whole zone, and took every spin–orbit shift from r²SCAN, so it doesn't test how the edges of CaMg₂Bi₂ are found here."]}, "run_times": ["structure search with the learned potential PET-MAD and D3 (210 atoms): 376 s on 16 vCPUs (Intel Xeon).", "r²SCAN+rVV10 potentials and edges of a bulk crystal in our DFT code (5 atoms): 5 s on 16 vCPUs (AMD EPYC).", "HSE06 band edges of a bulk crystal in our DFT code (5 atoms): 15 s on 16 vCPUs (AMD EPYC).", "r²SCAN+rVV10 potentials and edges of a bulk crystal in our DFT code (20 atoms): 6 s on 16 vCPUs (AMD EPYC).", "HSE06 band edges of a bulk crystal in our DFT code (20 atoms): 21 s on 60 vCPUs (AMD EPYC).", "r²SCAN+rVV10 relaxation of a slab in our DFT code, 3 runs (140 to 210 atoms): 634 to 7,090 s each on 16 vCPUs (AMD EPYC, Intel Xeon).", "r²SCAN+rVV10 single point of a slab in our DFT code, 2 runs (140 to 210 atoms): 567 to 3,030 s each on 16 vCPUs (AMD EPYC, Intel Xeon).", "r²SCAN+rVV10 relaxation of a slab in our DFT code (70 atoms): 49 s on 16 vCPUs (AMD EPYC).", "r²SCAN+rVV10 single point of a slab in our DFT code (70 atoms): 74 s on 16 vCPUs (Intel Xeon).", "HSE06 band edges of CaMg₂Bi₂, at listed points and over the zone, in our DFT code (5 atoms): 13 s on 16 vCPUs (AMD EPYC).", "HSE06 band edges of CaMg₂Bi₂ over the zone, without and with spin–orbit coupling, each started from r²SCAN, in our DFT code (5 atoms): 109 s on 16 vCPUs (Intel Xeon).", "HSE06 band edges of GdGaO₃, at listed points and over the zone, in our DFT code (20 atoms): 14 s on 16 vCPUs (Intel Xeon)."]}